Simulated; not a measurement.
{"formula": "Ba3CaPt2O9", "space_group": "C2/c", "property": "magnetic ground state among collinear orders", "method": {"name": "r²SCAN", "program": "dft", "known_error": "On oxides and halides that come out as metals without a U in our tests, it told rightly whether a magnet has a net moment or is an antiferromagnet in 25 of 44, and gave moments to 32 of 38 that have no magnetic order. Its competing phases and elements may have used one too. Put on one zero, their energies agreed within 0.13 meV per atom in nine of ten, but about one magnetic run in fifty ended in another state."}, "notes": ["The moments are spins alone, and a site's is that within a sphere whose radius is about 0.4 of its atom's shortest bond.", "A label such as O1 counts that element's sites, in the structure's order.", "The values with spin–orbit coupling rest on a further run, with no atom moved and the spins started along c. All the others leave it out.", "Without a U, r²SCAN can turn an insulating oxide or halide with moments into a metal.", "r²SCAN can give a metal moments that are too large, or that the real one lacks, and can choose the wrong order."], "caution": "Some of these results are doubtful; see the notes after them.", "structure": {"cell": {"a": 5.921, "b": 10.213, "c": 14.856, "beta": 92.29}, "sites": [["Ba", "4e", 0, 0.0054, 0.25], ["Ba", "8f", 0.008, 0.332, 0.586], ["Ca", "4a", 0, 0, 0], ["Pt", "8f", 0.0169, 0.3353, 0.1591], ["O", "4e", 0, 0.4849, 0.25], ["O", "8f", 0.0303, 0.1782, 0.0864], ["O", "8f", 0.2027, 0.412, 0.4252], ["O", "8f", 0.2223, 0.2612, 0.2606], ["O", "8f", 0.2345, 0.0874, 0.9027]], "relaxed_in": "r²SCAN", "starting_structure": "a guess, made by putting other elements into another crystal's structure, and relaxing or resizing it with learned potentials"}, "values": {"magnetic_order": "ferromagnetic", "kind_of_order_is_decided_in_this_method": true, "net_moment_μB_per_formula_unit": 2.0, "magnetisation_T": 0.1, "site_moments_μB": {"Pt": 0.32, "O1": 0.08, "O2": 0.13, "O3": 0.14, "O4": 0.08, "O5": 0.14}, "spin_polarisation_at_fermi_level_percent": -96, "whole_band_gap_of_the_insulating_spin_eV": 2.84, "with_spin_orbit": {"sizes_of_spin_moments_μB": {"Pt": 0.0}, "net_spin_moment_μB_per_formula_unit": 0.0}, "without_it_on_the_same_k_points": {"sizes_of_spin_moments_μB": {"Pt": 0.32}, "net_spin_moment_μB_per_formula_unit": 2.0}, "list_of_orders": [{"order": "parallel spins", "energy_meV_per_magnetic_atom": 0}, {"order": "spins opposed in none of the Pt–Pt pairs at 2.72 Å, none at 5.80 Å and half at 5.84 Å", "energy_meV_per_magnetic_atom": 10.2}, {"order": "spins opposed in none of the Pt–Pt pairs at 2.72 Å, all at 5.80 Å and none at 5.84 Å", "energy_meV_per_magnetic_atom": 13.5}, {"order": "spins opposed in none of the Pt–Pt pairs at 2.72 Å, none at 5.80 Å and all at 5.84 Å", "energy_meV_per_magnetic_atom": 16.1}, {"order": "spins opposed in all of the Pt–Pt pairs at 2.72 Å, none at 5.80 Å and none at 5.84 Å (0.2 μB on Pt)", "energy_meV_per_magnetic_atom": 35}]}, "ground_state": {"method": "r²SCAN", "program": "dft", "energy_above_hull_meV_per_atom": 3}, "notes_on_the_results": {"notes": ["By their coarse meshes of k-points, the list's energies can be several meV off.", "The polarisation is averaged over about 0.1 eV, and is negative since it favours the minority spin.", "This is the lowest state found from 11 collinear starts. The list's distances and energies, per Pt, are from rougher runs with fewer k-points, on the structure relaxed from parallel spins. With the two compared states relaxed and with the full k-points, the best other state lies 8.1 meV per Pt higher. The list leaves out further states, from +27 up.", "It is a half-metal, with its gap in the majority spin.", "Its states at the Fermi level have no value with spin–orbit coupling, since the ground state and the further runs with it and without it don't all have the same net moment, which may or may not be the coupling's doing.", "The moments vanish in a run with spin–orbit coupling, so the magnetic order that is given may exist only without it."]}}